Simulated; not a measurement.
{"series": "Pairs of Al on a site of Zr with a defect on a site of O in monoclinic ZrO2, at the charge +2", "what_changes": "the partner", "about": "These values are gathered from the members' own records, and the series may have further members that aren't given here. A pair of members is compared in the methods that have both. The methods disagree on it if two put it in opposite orders, each by more than any stated margin, and it's otherwise too close to tell if one is within that margin. Signs are counted likewise. A percentage is null where the mean size is within the margin. Agreement between methods doesn't show that they're right.", "quantities": [{"quantity": "the relaxation volume with the Fermi level tied to the conduction band's edge, in Å³", "methods_and_checks": ["Plane-wave PAW DFT, from supercells' stresses, with each method on its own lattice. Against measurements, and as a share of their mean size, HSE06 missed the volumes of 12 dopants in Si, Ge, GaAs and diamond by 20% on average, the pressure shifts of 16 levels in Si, Ge, GaAs and InP by 19%, and the traceless dipoles of 6 defects in Si and diamond by 26%, with every clear sign right. Most of those levels' shifts are largely the band's own. No other host was checked, and so no oxide or nitride."], "members": [{"member": "C on a site of O", "HSE06": 0.3, "DD-r²SCAN": 0.7, "r²SCAN": 0.9}, {"member": "N on a site of O", "HSE06": -2.1, "DD-r²SCAN": -2.0, "r²SCAN": -1.9}], "agreement": {"margin": 0.7, "all methods": {"on_each_member's_sign": {"agree": 1, "disagree": 0, "too_close_to_tell": 1}, "on_each_pair's_order": {"agree": 1, "disagree": 0}}, "DD-r²SCAN against HSE06": {"on_each_member's_sign": {"agree": 1, "disagree": 0, "too_close_to_tell": 1}, "on_each_pair's_order": {"agree": 1, "disagree": 0}, "mean_difference": 0.25, "mean_absolute_difference_as_percent_of_the_mean_size": 20.8, "mean_absolute_difference_in_changes_between_members_as_percent_of_their_mean_size": 12.5}, "r²SCAN against HSE06": {"on_each_member's_sign": {"agree": 1, "disagree": 0, "too_close_to_tell": 1}, "on_each_pair's_order": {"agree": 1, "disagree": 0}, "mean_difference": 0.4, "mean_absolute_difference_as_percent_of_the_mean_size": 33.3, "mean_absolute_difference_in_changes_between_members_as_percent_of_their_mean_size": 16.7}}}]}